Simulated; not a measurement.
{"formula": "IrPd3Sn4", "space_group": "Pm", "property": "Bader charges", "method": {"name": "r²SCAN, with Bader's analysis of the density", "program": "our DFT code", "known_error": "In our tests on over 100 crystals, our DFT code's and VASP's mean charges of an element differed by 0.01 e in the median, and by about 0.3 e at most, in perchlorates, where our DFT code's match a calculation with all the electrons."}, "notes": ["Sites are numbered by element in the order of the structure's list, and are given only where an element's atoms differ by 0.05 e or more.", "A Bader charge is not an oxidation state: in a salt it's usually smaller, and in an alloy it also counts how the atoms share the space.", "Our own script averages the atoms' charges, and gives any maximum of the density on a bond between two like atoms of a non-metal or metalloid to those atoms.", "Electrons between the atoms, as in an electride, count as an atom's unless the density has a maximum there.", "The values leave out spin–orbit coupling."], "values": {"mean_charges_e": {"Ir": -1.01, "Pd": -0.56, "Sn": 0.67}, "charges_of_unlike_sites_e": {"Pd1": -0.53, "Pd2": -0.59, "Pd3": -0.57, "Sn1": 0.65, "Sn2": 0.66, "Sn3": 0.71, "Sn4": 0.68}, "mean_basin_volumes_Å3": {"Ir": 21.8, "Pd": 19.1, "Sn": 18.7}}, "structure": {"cell": {"a": 6.067, "b": 3.893, "c": 6.519, "beta": 90.03}, "sites": [["Ir", "1a", 0, 0, 0], ["Pd", "1a", 0.4962, 0, 0.1142], ["Pd", "1b", 0.014, 0.5, 0.6121], ["Pd", "1b", 0.5138, 0.5, 0.4999], ["Sn", "1a", 0.3115, 0, 0.7199], ["Sn", "1a", 0.8172, 0, 0.3894], ["Sn", "1b", 0.1936, 0.5, 0.2147], ["Sn", "1b", 0.7086, 0.5, 0.8994]], "relaxed_in": "r²SCAN", "starting_structure": "a guess, made by putting other elements into another crystal's structure, and relaxing or resizing it with learned potentials"}, "ground_state": {"method": "r²SCAN", "program": "our DFT code", "energy_above_hull_meV_per_atom": 2, "magnetic_order": "none"}, "run_times": {"this_property": ["Our DFT code, r²SCAN single point with Bader charges (8 atoms, 560 k-points): 25 s on 16 vCPUs (AMD EPYC)."]}}